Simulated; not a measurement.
{"film": "amorphous In–Ga–Sn–Zn oxide (In:Ga:Sn:Zn = 2:1:1:2)", "defect": "one H in an oxygen vacancy", "series": "Single H atoms in oxygen vacancies in amorphous In–Ga–Sn–Zn oxide (In:Ga:Sn:Zn = 2:1:1:2), from site to site", "method": "Plane-wave PAW DFT in our DFT code, at the one k-point (¼, ¼, ¼) and at the film's own fixed lattice. r²SCAN found the structures, with the middle of a smooth cutoff at 330 eV in the searches and then at 540 eV. HSE06, DD-PBE0 and HISS are single points at those structures, at 510 eV. DD-PBE0 has 1/ε∞ = 0.259 of exact exchange, by the film's calculated ε∞, and HISS is a double range-separated hybrid. An even number of electrons was relaxed without spin, and then tested for a lower magnetic state in r²SCAN, but in the hybrids only at saddles with a narrow gap. \"HSE06, relaxed\" is no single point, but has each structure converged again in HSE06. At each charge DFT relaxed starting structures about the site, and for a full shell that stayed there a learned potential proposed more. The lowest form at the site was taken, which needn't be the lowest in the cell. Where hops were searched, it then settled, step by step, into any lower minimum that it reaches with its electrons kept, either over less than 0.2 eV or, if that minimum is no hop away, by a way no higher than its lowest hop. Values are for the settled form unless they say otherwise. Only forms with the H on metal were searched, and a hydroxyl beside trapped electrons may lie lower, as one did by 1.1 eV in r²SCAN in a cell of amorphous SnO₂. Further electrons count as the defect's if a metal within 4.2 Å of the H has a good share of them, so their trap may be a new bond beside it. Some starts at −1 moved metals, an O or the H by 1 to 3 Å to make room for one, and how fast such a form arises is unknown. The learned potential followed up only the first round of those starts, and only where that gave a new or lower form. A hop moves an O or H by over 1.5 Å to another site, or changes what an H is bonded to. It keeps any trapped electrons at every minimum and saddle on its way, and in r²SCAN has a barrier back of at least 0.15 eV. Its barrier is r²SCAN's highest saddle over the start, with no zero-point energy or correction for images. Where it has several, those within 0.1 eV of that one were tested too, and some lower ones, as where its prefactor is large. Its rate adds the waiting time over any of them that lengthens the wait by a quarter or more in some method. An untested one may still be the slowest. A rate is along that one way, and counts no time in any minimum but the start. A hop's end may fall further. A single hop may be undone, so these aren't the activation energies of diffusion. Climbing-image nudged elastic bands (NEBs) ran towards the likeliest neighbouring minima. A saddle was sought at each hump, and any that converged was relaxed down both sides, until saddles, or NEBs with no hump, joined the two ends, or a few rounds had run. The lowest hops found are given, with each sort of end in turn. Rates are from harmonic transition-state theory with quantum modes and no thermal expansion, times Skodje and Truhlar's tunnelling factor for a parabolic barrier. A prefactor is one saddle's rate divided by exp(−barrier/kT), so it includes the zero-point energy, which the barrier leaves out. Every method's rate has r²SCAN's prefactor, in which any other mode within 15 cm⁻¹ of zero counts as 15. The modes are the whole cell's, at the lower cutoff. Structures and charges are r²SCAN's. A metal counts as bonded to O and to H within 2.65 and 2.45 Å for In, 2.35 and 2.2 Å for Ga, 2.6 and 2.35 Å for Sn and 2.5 and 2.25 Å for Zn. A bond to O is broken or made if it passes that by 0.15 Å on both sides. Coordinates are in Å from the O, the vacant site, the H or the middle of two H.", "film's_making": "The film is modelled by 6 cubic and periodic cells of 145 atoms, with no surface and no hydrogen of their own. They're fully oxidised (In at +3, Ga at +3, Sn at +4, Zn at +2), so no cation dopes them, and they have no carriers. A learned potential cooled each from a melt, at 30 K/ps from 1,900 to 700 K, at no pressure. Its cations began mixed at random, and cells so small can't show whether they would separate. 1 more of this film's cells was dropped for beginning to crystallise. r²SCAN relaxed the cells to zero pressure, though a cube keeps a shear stress, mostly of 1 to 2 GPa, and aged them: it put a vacancy (neutral, and +2) or a proton at each O, or a hydride beside each metal atom, relaxed, undid that and relaxed again, and kept forms that were over 0.04 eV lower with no O–O or metal–metal bond. A wider search can still find lower ones. A sputtered or ALD film isn't made so, and its structure may differ.", "known_errors": "A random sample of defects was repeated, across some tens of amorphous oxides of In or Sn with various other cations. At the same structures, 55 r²SCAN barriers differed in VASP by 0.04 eV (root mean square; 5% of their mean). Against the RPA at the same structures, 227 barriers differed by 14% of their mean in r²SCAN, 8% in HSE06, 7% in DD-PBE0 and 18% in HISS (root mean squares). On average r²SCAN's were 7% lower, and HISS's 7% higher. The following tests are of the same methods in amorphous In–Ga–Zn oxides, and not in this film. At 34 sites r²SCAN's search was repeated with twice the effort and another seed. Of their 50 lowest barriers, 37 stayed within 0.05 eV. The rest moved by a median of 24%, and three several-fold, mostly as the defect began in another form. At the full cutoff and with opposite finite differences, 12 hops' r²SCAN prefactors moved by 0.08 of a decade (root mean square; 20%), but the harmonic approximation itself wasn't tested. Converged again in cells eight times as large, in r²SCAN at the lower cutoff, 61 barriers moved by 0.10 eV (root mean square; 12% of their mean), and most where the defect rearranges the film widely. Nine more had saddles whose filled level lay over r²SCAN's conduction edge or within 0.3 eV of it, and at least four of those ionised. Even with their electrons kept at the defect, the nine fell by 25% on average (17% in HSE06 at those structures), and two by over 75%.", "lab_check": "Nothing that this method gives for defects in this film has been checked against measurements. Against six measured amorphous oxides with Sn or Mg, HSE06's gaps were on average 31% too narrow, and HISS's and DD-PBE0's 12 and 15% off (root mean squares). What follows is of the same method in oxides of In, Ga and Zn alone. We found no measured barrier or rate that is known to be this defect's, so these values are unchecked. Models of films' anneals and transistors' drift that were built on like calculations have missed their tests against measurements.", "cell": {"atoms": "In20 Ga10 Sn10 Zn20 O85", "side_Å": 12.19, "film's_density_g/cm³": 6.36}, "site": "cell 3, site 115 (InGaZn2), an O that was chosen at random, apart from its cell's others", "charges": [{"charge": "+1", "start": {"vacant_O_site_in_the_perfect_film": {"its_metals_(and_how_many_O_each_has)": "Ga at 1.84 Å (4 O), Zn at 2.03 Å (4 O), In at 2.19 Å (6 O), Zn at 2.37 Å (5 O)", "Bader_charge_e": -1.3, "electron's_potential_energy_over_the_mean_at_O_eV": -0.09}, "hydrogen_is": "H on metal", "hydrogen": [{"nearest_O_Å": 2.657, "its_metals": "Zn at 1.61 Å (3 O), Zn at 1.75 Å (4 O)", "Bader_charge_e": -0.42}]}, "search": "68 relaxations at neighbouring places, 43 NEBs and 43 saddles", "hops": [{"hop": "H moves among the metals", "saddles_on_the_way": 1, "at_the_highest": "a rearrangement on the way", "H_moves_Å": [1.73], "film's_change": {"furthest_move": "Ga by 1.16 Å", "move_over_0.5_Å": "1 Ga and 4 O", "bonds_broken": "2 In–O, 2 Ga–O and 1 Sn–O", "bonds_made": "2 In–O and 2 Zn–O"}, "saddle": {"its_unstable_mode_moves_most": "O", "hydrogen": [{"nearest_O_Å": 2.551, "its_metals": "Ga at 1.78 Å (3 O), Zn at 1.81 Å (3 O)", "Bader_charge_e": -0.45}], "moving_O's_metals": "Zn at 1.94 Å (4 O), Zn at 1.95 Å (4 O), In at 2.14 Å (6 O)", "atoms_within_3.5_Å_of_the_moving_O_xyz": "O 0.00 0.00 0.00; Zn -0.69 0.65 1.70; Zn -0.09 1.01 -1.67; In 1.57 -1.36 0.50; Ga -2.18 -0.80 -0.42; Zn 1.69 2.02 0.49; O -1.72 -0.19 -2.15; O -2.59 0.32 1.06; O 0.61 -2.67 -0.89; O 0.54 2.09 2.01; O 1.13 0.22 -2.93; O 3.00 -0.45 -0.89; O 2.24 -0.42 2.24; O -1.49 2.43 -1.47; H 1.50 2.63 -1.21; O -1.02 -0.71 3.03; O -2.21 -2.48 0.21; O 0.30 -2.92 1.75; In 0.84 -1.91 -2.77", "imaginary_wavenumber_cm⁻¹": 124}, "end": {"hydrogen_is": "H on metal", "hydrogen": [{"nearest_O_Å": 2.658, "its_metals": "Ga at 1.55 Å (3 O)", "Bader_charge_e": -0.37}]}, "end_over_the_start_eV": {"r²SCAN": 0.16, "HSE06": 0.16, "DD-PBE0": 0.15, "HISS": 0.12, "HSE06, relaxed": 0.17}, "barrier_eV": {"r²SCAN": 0.72, "HSE06": 0.77, "DD-PBE0": 0.77, "HISS": 0.85, "HSE06, relaxed": 0.78}, "barrier's_range_across_methods": {"eV": 0.13, "percent_of_their_mean": 17}, "zero-point_change_eV": -0.06, "rates": {"100 °C": {"prefactor_THz": 78.0, "log10_of_the_rate_per_second": {"r²SCAN": 4.1, "HSE06": 3.5, "DD-PBE0": 3.5, "HISS": 2.4, "HSE06, relaxed": 3.4}, "range_in_decades": 1.8, "H's_rate_over_D's": 1.3}, "250 °C": {"prefactor_THz": 60.0, "log10_of_the_rate_per_second": {"r²SCAN": 6.8, "HSE06": 6.4, "DD-PBE0": 6.3, "HISS": 5.6, "HSE06, relaxed": 6.3}, "range_in_decades": 1.3, "H's_rate_over_D's": 1.2}, "400 °C": {"prefactor_THz": 53.0, "log10_of_the_rate_per_second": {"r²SCAN": 8.3, "HSE06": 8.0, "DD-PBE0": 7.9, "HISS": 7.3, "HSE06, relaxed": 7.9}, "range_in_decades": 1.0, "H's_rate_over_D's": 1.1}}}, {"hop": "from H on metal to a hydroxyl", "saddles_on_the_way": 3, "H_moves_Å": [2.19], "film's_change": {"furthest_move": "Zn by 0.97 Å", "move_over_0.5_Å": "3 Zn, 1 Sn, 1 In and 4 O", "bonds_broken": "1 In–O, 1 Sn–O and 5 Zn–O", "bonds_made": "2 In–O, 1 Sn–O and 3 Zn–O"}, "saddle": {"its_unstable_mode_moves_most": "H", "hydrogen": [{"nearest_O_Å": 1.468, "its_metals": "Zn at 1.84 Å (3 O), Zn at 1.86 Å (3 O)", "Bader_charge_e": 0.03}], "atoms_within_3.5_Å_of_the_moving_H_xyz": "H 0.00 0.00 0.00; O -0.60 1.31 0.30; Zn 1.23 -0.92 1.00; Zn -0.33 -1.68 -0.71; O -2.20 -0.85 -0.87; O 2.07 1.00 1.20; O 0.08 -0.99 2.65; Ga -0.59 2.57 -1.03; In 0.33 2.07 2.01; O -0.72 1.55 -2.55; Ga -2.08 0.46 -2.32; Ga 3.10 1.24 -0.32; O -0.70 -3.27 0.58", "imaginary_wavenumber_cm⁻¹": 1199}, "end": {"hydrogen_is": "a hydroxyl", "hydrogen": [{"nearest_O_Å": 0.976, "next_O_Å": 2.29, "between_those_O_Å": 2.92, "nearest_O's_metals": "Ga at 1.89 Å (4 O), In at 2.17 Å (5 O)", "Bader_charge_e": 0.57}], "trapped_electrons": {"of_the_highest_filled_level": "Zn with 3 O has 20% (and gains 0.53 e), Zn with 3 O has 17% (and gains 0.46 e)", "closest_of_those_metals": "Zn–Zn at 2.42 Å, against 2.89 in the perfect film"}}, "end_over_the_start_eV": {"r²SCAN": 0.05, "HSE06": 0.01, "DD-PBE0": 0.04, "HISS": 0.15, "HSE06, relaxed": -0.03}, "barrier_eV": {"r²SCAN": 0.88, "HSE06": 0.85, "DD-PBE0": 0.86, "HISS": 0.87, "HSE06, relaxed": 0.83}, "barrier's_range_across_methods": {"eV": 0.05, "percent_of_their_mean": 6}, "zero-point_change_eV": 0.0, "rates": {"100 °C": {"prefactor_THz": 1.9, "log10_of_the_rate_per_second": {"r²SCAN": 0.4, "HSE06": 0.8, "DD-PBE0": 0.7, "HISS": 0.5, "HSE06, relaxed": 1.1}, "range_in_decades": 0.7, "H's_rate_over_D's": 3.7}, "250 °C": {"prefactor_THz": 0.9, "log10_of_the_rate_per_second": {"r²SCAN": 3.5, "HSE06": 3.7, "DD-PBE0": 3.7, "HISS": 3.5, "HSE06, relaxed": 4.0}, "range_in_decades": 0.5, "H's_rate_over_D's": 2.2}, "400 °C": {"prefactor_THz": 0.67, "log10_of_the_rate_per_second": {"r²SCAN": 5.2, "HSE06": 5.4, "DD-PBE0": 5.4, "HISS": 5.3, "HSE06, relaxed": 5.6}, "range_in_decades": 0.4, "H's_rate_over_D's": 1.8}}, "notes": ["At the end, in r²SCAN, the highest filled level lies over the conduction edge or within 0.3 eV of it, so in a larger cell the band may take its electrons."]}, {"hop": "H moves among the metals", "saddles_on_the_way": 2, "H_moves_Å": [1.94], "film's_change": {"furthest_move": "Ga by 1.07 Å", "move_over_0.5_Å": "3 Ga, 3 O and 1 Zn", "bonds_broken": "3 Ga–O, 1 Sn–O and 2 Zn–O", "bonds_made": "1 Ga–O and 1 Zn–O"}, "saddle": {"its_unstable_mode_moves_most": "H", "hydrogen": [{"nearest_O_Å": 2.53, "its_metals": "Zn at 1.67 Å (4 O)", "Bader_charge_e": -0.45}], "atoms_within_3.5_Å_of_the_moving_H_xyz": "H 0.00 0.00 0.00; Zn -0.65 -1.46 0.47; Ga -1.94 1.04 -0.49; O -2.33 -0.18 0.97; O 0.50 -2.58 -0.75; O -1.02 2.50 -1.00; Zn 1.02 -0.62 2.69; O -1.11 2.05 2.07; O -0.18 -2.18 2.25; O 1.04 1.51 -2.54; O 3.15 0.79 -0.09; Ga 2.33 2.10 0.95; O -2.88 -0.04 -1.61; In 2.55 -2.16 -0.51; Ga -0.81 3.21 0.71; O 1.80 1.45 2.62", "imaginary_wavenumber_cm⁻¹": 271}, "end": {"hydrogen_is": "H on metal", "hydrogen": [{"nearest_O_Å": 2.45, "its_metals": "Ga at 1.56 Å (3 O)", "Bader_charge_e": -0.39}]}, "end_over_the_start_eV": {"r²SCAN": 0.78, "HSE06": 0.92, "DD-PBE0": 0.92, "HISS": 1.03, "HSE06, relaxed": 0.9}, "barrier_eV": {"r²SCAN": 1.19, "HSE06": 1.31, "DD-PBE0": 1.33, "HISS": 1.55, "HSE06, relaxed": 1.31}, "barrier's_range_across_methods": {"eV": 0.36, "percent_of_their_mean": 27}, "zero-point_change_eV": -0.11, "rates": {"100 °C": {"prefactor_THz": 3400.0, "log10_of_the_rate_per_second": {"r²SCAN": -0.5, "HSE06": -2.2, "DD-PBE0": -2.4, "HISS": -5.3, "HSE06, relaxed": -2.2}, "range_in_decades": 4.8, "H's_rate_over_D's": 1.7}, "250 °C": {"prefactor_THz": 2100.0, "log10_of_the_rate_per_second": {"r²SCAN": 3.9, "HSE06": 2.7, "DD-PBE0": 2.5, "HISS": 0.4, "HSE06, relaxed": 2.7}, "range_in_decades": 3.4, "H's_rate_over_D's": 1.5}, "400 °C": {"prefactor_THz": 1700.0, "log10_of_the_rate_per_second": {"r²SCAN": 6.3, "HSE06": 5.4, "DD-PBE0": 5.3, "HISS": 3.6, "HSE06, relaxed": 5.4}, "range_in_decades": 2.7, "H's_rate_over_D's": 1.4}}, "notes": ["Its prefactor is unusually large, as the modes are much softer at the saddle. The harmonic rate may be too high, or another of its saddles may limit it."]}], "notes": ["The search ended while the defect was still finding lower forms, so few of this one's hops were tried."]}], "note_on_the_runs": "A run of rough relaxations has up to four, with the time of all and the steps of the longest.", "run_times": ["rough r²SCAN relaxations of a search, in our DFT code, 25 runs (145 atoms): 363 to 1,597 s each on 4 vCPUs (AMD EPYC, Intel Xeon).", "rough r²SCAN bands, with their saddles and descents, in our DFT code, 43 runs (145 atoms): 117 to 6,086 s each on 4 vCPUs (AMD EPYC, Intel Xeon).", "r²SCAN saddle search and single point, in our DFT code, 3 runs (145 atoms): 221 to 245 s each on 8 vCPUs (AMD EPYC 9755, Intel Xeon).", "single points in HSE06, DD-PBE0, HISS, with the search for lower states, in our DFT code, 6 runs (145 atoms): 36 to 58 s each on one H100.", "HSE06 saddle search and single point, in our DFT code, 3 runs (145 atoms): 26 to 31 s each on one H100.", "r²SCAN relaxation and single point, in our DFT code, 3 runs (145 atoms): 170 to 243 s each on 8 vCPUs (AMD EPYC 9755, Intel Xeon).", "HSE06 relaxation and single point, in our DFT code, 3 runs (145 atoms): 31 to 42 s each on one H100.", "the whole cell's rough r²SCAN force constants, by finite differences, in our DFT code, 4 runs (145 atoms): 129 to 177 s each on one H100."]}